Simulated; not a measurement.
{"series": "Adsorption of compounds of Ru on TiN(111), with a full layer of NH in the places of the next N, beyond DFT", "what_changes": "the ligands", "about": "These values are gathered from the members' own records, and the series may have further members that aren't given here. A pair of members is compared in the methods that have both. The methods disagree on it if two put it in opposite orders, each by more than any stated margin, and it's otherwise too close to tell if one is within that margin. Signs are counted likewise. A percentage is null where the mean size is within the margin. Agreement between methods doesn't show that they're right.", "quantities": [{"quantity": "adsorption energy, in eV", "methods_and_checks": ["Plane-wave PAW DFT, with one adsorbate in a periodic slab's cell. A learned potential proposed the poses, r²SCAN+rVV10 relaxed the best, and the other functionals took its lowest structure, which they relaxed again on metals and left as it was elsewhere, so another form may be lower in them. Each value is for the lowest structure found in which the adsorbate stays whole, counted from the clean slab and the free adsorbate, and is negative for binding. A member that reacted in every start, or in effect in its lowest structure, is missing. Reactions weren't searched for and no barrier was calculated, so a member with no remark on a lower product may be only metastable too. Members can also differ in their cell, as each one's coverage shows, and unlike surfaces in their slab's thickness and in how fully they're ended. The methods beyond DFT are single points on r²SCAN+rVV10's structures. The RPA takes the whole slab and PBEsol's orbitals, and rSE adds renormalised single excitations. A CCSD(T)-corrected value is RPA+rSE's on the slab, or failing that r²SCAN+rVV10's, plus CCSD(T)'s difference from it on a capped cluster."], "members": [{"member": "RuO4", "note": "1.1 per nm²; O bonded to the surface's Ti at 1.92 Å, hydrogen-bonded, with 3 Ti–N bonds of the slab opened; in r²SCAN+rVV10 its class is unchecked against measurements; in RPA its class is unchecked against measurements", "RPA": -2.43, "r²SCAN+rVV10": -2.78, "rev-vdW-DF2": -2.09, "vdW-DF2": -3.02}, {"member": "RuCp2", "note": "1.1 per nm²; no bond to the surface; in r²SCAN+rVV10 its class is unchecked against measurements; in RPA its class is unchecked against measurements", "RPA": -0.54, "r²SCAN+rVV10": -0.63, "rev-vdW-DF2": -0.51, "vdW-DF2": -0.52}], "agreement": {"margin": 0.05, "all methods": {"on_each_member's_sign": {"agree": 2, "disagree": 0}, "on_each_pair's_order": {"agree": 1, "disagree": 0}}, "r²SCAN+rVV10 against RPA": {"on_each_member's_sign": {"agree": 2, "disagree": 0}, "on_each_pair's_order": {"agree": 1, "disagree": 0}, "mean_difference": -0.22, "mean_absolute_difference_as_percent_of_the_mean_size": 14.8, "mean_absolute_difference_in_changes_between_members_as_percent_of_their_mean_size": 13.8}, "rev-vdW-DF2 against RPA": {"on_each_member's_sign": {"agree": 2, "disagree": 0}, "on_each_pair's_order": {"agree": 1, "disagree": 0}, "mean_difference": 0.185, "mean_absolute_difference_as_percent_of_the_mean_size": 12.5, "mean_absolute_difference_in_changes_between_members_as_percent_of_their_mean_size": 16.4}, "vdW-DF2 against RPA": {"on_each_member's_sign": {"agree": 2, "disagree": 0}, "on_each_pair's_order": {"agree": 1, "disagree": 0}, "mean_difference": -0.285, "mean_absolute_difference_as_percent_of_the_mean_size": 20.5, "mean_absolute_difference_in_changes_between_members_as_percent_of_their_mean_size": 32.3}}}]}